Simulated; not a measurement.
{"material": "amorphous Si₄₈Y₄₅Ti₇ oxynitride with 15% N", "family": "silicate, aluminate and oxynitride glasses", "design": {"Al": 0, "Mg": 0, "Sr": 0, "La": 0, "Y": 45, "Sc": 0, "Ta": 0, "Ti": 7, "nitrogen": 15}, "nominal_atomic_percent": {"Si": 18.11, "Y": 16.97, "Ti": 2.64, "O": 52.94, "N": 9.34}, "method": "One small cell of this glass, which a learned potential quenched from the melt. r²SCAN in the DFT code relaxed the atoms without spin, in a cell whose volume the potential had set, and HSE06 was run on the result. A gap lies between a cell's highest filled and lowest empty levels at Γ, so tail and defect states count. The formation energy is from the elements' crystals and O₂ and N₂ molecules, with no correction. The quench is many orders of magnitude faster than any real melt's, and the glass has no hydrogen or pores, so a deposited film may be denser or lighter. This composition may crystallise, unmix or lose nitrogen when it is really melted.", "check_against_measurements": "None of these values has been checked against measurements.", "atoms_in_the_cell": {"N": 7, "O": 41, "Si": 14, "Ti": 2, "Y": 13}, "shows_crystalline_order": false, "formation_energy_ev_per_atom": -3.044, "r2scan_gap_ev": 2.606, "hse06_gap_ev": 3.725, "relaxation": {"converged": true, "steps": 7, "energy_change_ev": -0.119, "largest_force_left_ev_per_angstrom": 0.038}, "structure_from_the_learned_potential": {"cubic_cell_side_angstrom": 10.086, "positions_angstrom": {"N": [[9.754, 3.056, 1.902], [0.0, 1.641, 9.642], [3.566, 0.071, 6.739], [3.597, 9.184, 3.323], [8.589, 4.126, 9.605], [7.889, 1.008, 1.152], [8.797, 5.853, 1.769]], "O": [[0.449, 0.414, 1.952], [6.562, 1.592, 3.47], [9.693, 7.86, 3.766], [1.426, 7.996, 5.729], [6.108, 9.106, 0.47], [7.202, 3.675, 1.755], [7.74, 3.208, 5.096], [2.1, 2.357, 6.715], [2.639, 4.808, 1.156], [3.708, 6.565, 3.842], [1.458, 10.066, 8.199], [5.027, 8.151, 5.64], [5.335, 5.145, 5.377], [9.311, 2.797, 7.355], [7.517, 0.591, 5.825], [2.984, 5.424, 7.42], [2.821, 2.073, 1.682], [5.689, 4.037, 8.765], [3.275, 1.853, 8.921], [5.056, 4.679, 2.647], [5.071, 8.147, 8.283], [0.386, 3.377, 4.964], [3.335, 3.879, 4.474], [2.058, 1.576, 4.141], [7.041, 0.556, 8.564], [0.64, 7.59, 1.356], [1.196, 6.839, 8.693], [4.748, 6.872, 0.659], [0.274, 0.672, 5.636], [5.311, 1.912, 1.352], [8.714, 8.028, 6.649], [7.612, 5.095, 7.251], [1.059, 4.104, 8.792], [5.373, 2.019, 5.685], [6.094, 7.492, 3.507], [8.636, 5.783, 4.961], [0.36, 5.496, 6.673], [1.118, 5.822, 3.188], [8.672, 9.029, 9.597], [7.13, 6.206, 9.636], [3.317, 8.799, 10.073]], "Si": [[1.449, 5.418, 7.91], [4.602, 8.021, 4.04], [9.812, 3.117, 8.891], [2.613, 1.043, 7.632], [6.803, 2.07, 1.899], [7.155, 4.796, 8.798], [4.865, 8.256, 9.888], [7.399, 9.981, 10.009], [10.008, 6.725, 2.596], [8.717, 4.192, 1.279], [4.376, 5.046, 4.047], [9.564, 1.516, 1.194], [6.89, 1.862, 5.068], [1.14, 2.02, 5.412]], "Ti": [[9.015, 4.179, 5.959], [9.897, 7.131, 5.624]], "Y": [[4.047, 3.412, 0.353], [2.859, 8.157, 7.445], [5.656, 9.961, 6.929], [1.28, 9.511, 3.946], [9.309, 7.007, 9.749], [2.743, 6.842, 1.652], [1.608, 3.666, 2.855], [2.018, 0.503, 0.33], [9.187, 0.299, 7.536], [6.814, 6.705, 5.79], [4.126, 1.316, 3.322], [4.243, 3.723, 6.718], [6.465, 6.147, 1.806]]}}, "structure_relaxed_by_dft": {"cubic_cell_side_angstrom": 10.086, "positions_angstrom": {"N": [[9.736, 3.04, 1.908], [0.0, 1.653, 9.638], [3.589, 0.089, 6.744], [3.565, 9.195, 3.357], [8.578, 4.135, 9.615], [7.889, 1.005, 1.151], [8.805, 5.844, 1.77]], "O": [[0.448, 0.395, 1.927], [6.571, 1.583, 3.479], [9.685, 7.838, 3.777], [1.411, 8.034, 5.73], [6.134, 9.061, 0.47], [7.18, 3.665, 1.742], [7.72, 3.217, 5.118], [2.101, 2.368, 6.697], [2.634, 4.773, 1.157], [3.693, 6.565, 3.84], [1.465, 0.0, 8.184], [4.988, 8.127, 5.654], [5.337, 5.147, 5.376], [9.315, 2.805, 7.358], [7.534, 0.597, 5.841], [2.982, 5.381, 7.403], [2.82, 2.068, 1.67], [5.686, 4.052, 8.761], [3.257, 1.892, 8.898], [5.059, 4.733, 2.629], [5.11, 8.122, 8.274], [0.364, 3.39, 4.953], [3.368, 3.869, 4.451], [2.031, 1.591, 4.125], [7.068, 0.542, 8.581], [0.639, 7.582, 1.382], [1.234, 6.826, 8.706], [4.744, 6.866, 0.666], [0.281, 0.692, 5.651], [5.303, 1.873, 1.38], [8.702, 7.999, 6.61], [7.608, 5.102, 7.251], [1.049, 4.123, 8.792], [5.38, 1.995, 5.678], [6.068, 7.498, 3.522], [8.614, 5.765, 4.951], [0.346, 5.52, 6.677], [1.13, 5.819, 3.195], [8.699, 9.024, 9.613], [7.128, 6.227, 9.627], [3.349, 8.813, 10.028]], "Si": [[1.453, 5.421, 7.901], [4.568, 8.015, 4.053], [9.806, 3.141, 8.891], [2.618, 1.059, 7.619], [6.797, 2.057, 1.905], [7.152, 4.812, 8.803], [4.882, 8.23, 9.874], [7.412, 9.956, 10.02], [10.013, 6.711, 2.609], [8.704, 4.187, 1.291], [4.382, 5.061, 4.043], [9.561, 1.504, 1.188], [6.895, 1.853, 5.074], [1.128, 2.041, 5.404]], "Ti": [[8.987, 4.206, 5.928], [9.919, 7.13, 5.621]], "Y": [[4.054, 3.39, 0.349], [2.88, 8.19, 7.431], [5.681, 9.946, 6.948], [1.26, 9.515, 3.952], [9.327, 6.981, 9.753], [2.73, 6.805, 1.633], [1.597, 3.65, 2.833], [2.016, 0.5, 0.325], [9.21, 0.359, 7.573], [6.811, 6.722, 5.826], [4.127, 1.333, 3.346], [4.251, 3.713, 6.703], [6.47, 6.178, 1.819]]}}, "run_times": ["a learned potential's quench at 7 K/ps in LAMMPS, 4 melts to a run, 4 runs (398 to 400 atoms): 2,670 to 4,145 s each on 4 vCPUs (AMD EPYC, Intel Xeon).", "a learned potential's quench of 6 small cells in LAMMPS (82 atoms): 272 s on 4 vCPUs (AMD EPYC).", "r²SCAN relaxation, 6 runs (77 to 82 atoms): 22 to 82 s each on 16 vCPUs (AMD EPYC, Intel Xeon).", "r²SCAN single point, 6 runs (77 to 82 atoms): 9 to 19 s each on 16 vCPUs (AMD EPYC, Intel Xeon).", "HSE06 single point, 6 runs (77 to 82 atoms): 22 to 34 s each on 16 vCPUs (AMD EPYC, Intel Xeon)."]}